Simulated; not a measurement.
{"formula": "BaAgIn2Ge", "space_group": "I4mm", "property": "orbital make-up of the electronic states", "method": {"name": "r²SCAN, with Löwdin's projections of the states", "program": "our DFT code", "known_error": "In our tests on 61 crystals, our DFT code and VASP agreed within 0.05 eV on a centre and 1 point on a share nine times in ten, but another choice of orbitals often changes a share by 10 to 60% of itself, and typically moves a centre by 0.1 eV, or by 0.3 for an early metal's d and 0.7 for a metal's p."}, "notes": ["Our DFT code projects the states on free atoms' orbitals, made orthogonal by Löwdin's method, and our own script averages over energy, so counts and shares are approximate.", "A shell's centre is the mean energy of the middle 80% of its filled states, over all its element's atoms, and its marks are the means around their 10% and 90% points. Its count includes its share of the bonds, so a formally empty shell has one too.", "Energies are from the Fermi level, and states are counted down to −12 eV, or −17 for Ba 5p, In 5s, In 5p, Ge 4s and Ge 4p. A shell may have gaps between its marks, so its centre is a mean and needn't be a level. Weight in a distant band can pull a mark far out, and the centre too.", "Densities of states are of both spins, and are converged to about 5%, except beside narrow peaks and in dips. Those at the Fermi level are averaged over about 0.1 eV, so beside a steep edge they take in its tail.", "The rest of the states lies in shells that aren't named, such as most elements' outer s, or in no orbital, as between the atoms. Most metals' empty p shells aren't projected on, so their neighbours' counts and shares take in part of that weight.", "The empty d shell of Ba is projected on for the shares, and not for the counts.", "The d shell of Ba is wide enough to take in part of the neighbours' states, so its weight at the Fermi level can be too high.", "These states are calculated without spin–orbit coupling, which would split Ba 5p and In 5p."], "structure": {"cell": {"a": 4.671, "c": 12.051}, "sites": [["Ba", "2a", 0, 0, 0], ["Ag", "2a", 0, 0, 0.3832], ["In", "4b", 0, 0.5, 0.2481], ["Ge", "2a", 0, 0, 0.6023]], "relaxed_in": "r²SCAN", "starting_structure": "a guess, made by putting other elements into another crystal's structure, and relaxing or resizing it with learned potentials"}, "values": {"filled_shells": {"Ba 5p": {"electrons_per_atom": 6.0, "centre_eV": -13.96, "lower_mark_eV": -14.1, "upper_mark_eV": -13.5}, "Ag 4d": {"electrons_per_atom": 9.8, "centre_eV": -5.24, "lower_mark_eV": -5.9, "upper_mark_eV": -4.5}, "In 5s": {"electrons_per_atom": 1.3, "centre_eV": -5.25, "lower_mark_eV": -8.7, "upper_mark_eV": -1.1}, "In 5p": {"electrons_per_atom": 2.2, "centre_eV": -3.2, "lower_mark_eV": -8.6, "upper_mark_eV": -0.7}, "Ge 4s": {"electrons_per_atom": 1.5, "centre_eV": -8.35, "lower_mark_eV": -9.8, "upper_mark_eV": -4.1}, "Ge 4p": {"electrons_per_atom": 3.2, "centre_eV": -2.58, "lower_mark_eV": -6.3, "upper_mark_eV": -0.7}}, "states_at_the_fermi_level_per_eV_per_atom": 0.21, "mean_states_per_eV_per_atom_in_ranges_from_the_fermi_level": {"−1.5 to 0 eV": 0.4, "−0.3 to 0 eV": 0.27, "0 to 0.3 eV": 0.26, "0 to 1.5 eV": 0.39}, "shares_at_the_fermi_level_percent": {"In 5p": 40, "Ba 5d": 24, "Ge 4p": 15, "In 5s": 10, "Ag 4d": 3, "Ge 4s": 1, "the rest": 7}, "states_at_the_fermi_level_per_eV_per_atom_of_its_element": {"Ba 5d": 0.26, "Ag 4d": 0.032, "In 5s": 0.054, "In 5p": 0.22, "Ge 4s": 0.009, "Ge 4p": 0.16}}, "ground_state": {"method": "r²SCAN", "program": "our DFT code", "energy_above_hull_meV_per_atom": 0, "magnetic_order": "none"}, "notes_on_the_results": {"notes": ["Within 1.5 eV of the Fermi level the density of states, per eV and atom and averaged over about 0.1 eV, is highest (0.73) at +1.15 eV. Within 1.5 eV of the Fermi level it is lowest (0.19) at +0.75 eV."]}, "run_times": {"this_property": ["Our DFT code, r²SCAN single point with density of states, 2 runs (5 atoms, 8×8×8 k-mesh, 15×15×15 k-mesh for the density of states): 53 to 61 s each on 4 vCPUs (AMD EPYC).", "Of these, the runs added for the analysis of the shells (methods run: r²SCAN) used 4.1 vCPU-minutes.", "Of these, the runs added for the analysis of the Fermi level (methods run: r²SCAN) used 3.5 vCPU-minutes.", "A calculation may also rest on runs that weren't added for it."]}}